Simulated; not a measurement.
{"material": "amorphous Si₈₀Y₁₅Al₅ oxynitride with 23% N", "family": "silicate, aluminate and oxynitride glasses", "design": {"Al": 5, "Mg": 0, "Sr": 0, "La": 0, "Y": 15, "Sc": 0, "Ta": 0, "Ti": 0, "nitrogen": 23}, "nominal_atomic_percent": {"Si": 29.59, "Y": 5.55, "Al": 1.85, "O": 48.52, "N": 14.49}, "method": "One small cell of this glass, which a learned potential quenched from the melt. r²SCAN in the DFT code relaxed the atoms without spin, in a cell whose volume the potential had set, and HSE06 was run on the result. A gap lies between a cell's highest filled and lowest empty levels at Γ, so tail and defect states count. The formation energy is from the elements' crystals and O₂ and N₂ molecules, with no correction. The quench is many orders of magnitude faster than any real melt's, and the glass has no hydrogen or pores, so a deposited film may be denser or lighter. This composition may crystallise, unmix or lose nitrogen when it is really melted.", "check_against_measurements": "None of these values has been checked against measurements.", "atoms_in_the_cell": {"Al": 2, "N": 12, "O": 39, "Si": 24, "Y": 4}, "shows_crystalline_order": false, "formation_energy_ev_per_atom": -2.536, "r2scan_gap_ev": 3.669, "hse06_gap_ev": 4.588, "relaxation": {"converged": true, "steps": 8, "energy_change_ev": -0.124, "largest_force_left_ev_per_angstrom": 0.038}, "structure_from_the_learned_potential": {"cubic_cell_side_angstrom": 10.261, "positions_angstrom": {"Al": [[3.039, 7.158, 2.867], [8.106, 8.072, 1.315]], "N": [[2.641, 5.89, 5.279], [5.448, 6.003, 6.209], [7.125, 3.672, 5.992], [4.385, 1.056, 5.467], [4.513, 9.457, 7.727], [4.55, 3.422, 7.275], [2.191, 2.729, 5.551], [8.044, 6.842, 5.57], [1.692, 2.761, 2.542], [4.652, 3.92, 4.648], [6.057, 8.849, 5.462], [7.484, 7.907, 3.079]], "O": [[9.357, 5.935, 3.02], [3.512, 7.241, 8.863], [3.294, 7.692, 1.246], [4.478, 6.467, 3.551], [0.494, 0.694, 5.197], [0.372, 7.236, 5.516], [7.111, 4.199, 0.573], [5.09, 5.906, 0.249], [9.368, 3.328, 1.55], [6.557, 5.069, 8.471], [2.376, 8.377, 4.069], [9.948, 0.922, 2.659], [5.962, 10.182, 3.212], [9.957, 7.993, 1.568], [9.116, 2.592, 4.445], [8.263, 10.21, 4.484], [2.415, 8.387, 6.64], [8.195, 1.93, 9.897], [9.774, 2.498, 6.832], [7.599, 6.768, 0.249], [1.471, 4.658, 8.616], [6.601, 2.505, 3.373], [6.758, 0.077, 8.883], [2.437, 0.289, 1.851], [6.73, 7.866, 7.847], [0.207, 5.885, 0.326], [7.021, 5.106, 3.681], [8.251, 9.697, 0.645], [1.569, 6.138, 2.583], [5.385, 8.495, 10.117], [4.182, 1.766, 2.71], [9.759, 6.316, 7.893], [0.648, 1.583, 0.316], [1.677, 1.299, 7.73], [9.186, 4.163, 9.226], [9.711, 4.788, 5.676], [1.955, 9.258, 9.12], [6.2, 1.192, 1.032], [3.465, 2.432, 0.275]], "Si": [[9.518, 6.348, 6.283], [7.349, 0.634, 0.03], [6.355, 3.781, 4.363], [6.537, 7.342, 6.298], [3.954, 2.758, 5.797], [9.438, 0.995, 4.203], [8.807, 3.39, 5.873], [5.89, 9.004, 8.662], [0.987, 1.839, 6.416], [5.758, 1.383, 2.565], [5.883, 4.496, 7.095], [4.988, 9.984, 6.193], [4.273, 7.293, 0.05], [8.465, 3.408, 0.182], [0.148, 6.446, 1.839], [2.901, 1.898, 1.641], [6.99, 9.237, 4.021], [0.292, 2.229, 1.74], [7.947, 6.438, 3.815], [1.985, 7.43, 5.413], [6.623, 5.548, 10.059], [0.083, 5.279, 9.07], [3.011, 8.626, 8.125], [4.296, 5.63, 4.941]], "Y": [[0.846, 9.72, 0.549], [2.745, 2.971, 8.649], [2.574, 0.496, 4.063], [1.288, 4.402, 4.15]]}}, "structure_relaxed_by_dft": {"cubic_cell_side_angstrom": 10.261, "positions_angstrom": {"Al": [[3.036, 7.154, 2.835], [8.092, 8.082, 1.312]], "N": [[2.639, 5.869, 5.233], [5.441, 6.025, 6.192], [7.133, 3.703, 5.993], [4.37, 1.062, 5.489], [4.54, 9.436, 7.708], [4.555, 3.436, 7.271], [2.206, 2.713, 5.52], [8.042, 6.83, 5.567], [1.678, 2.705, 2.542], [4.665, 3.937, 4.635], [6.052, 8.847, 5.451], [7.479, 7.906, 3.082]], "O": [[9.34, 5.93, 3.008], [3.555, 7.202, 8.808], [3.256, 7.67, 1.193], [4.493, 6.509, 3.537], [0.469, 0.72, 5.255], [0.377, 7.25, 5.529], [7.113, 4.2, 0.58], [5.08, 5.887, 0.245], [9.386, 3.294, 1.54], [6.558, 5.089, 8.467], [2.363, 8.369, 4.04], [9.939, 0.9, 2.716], [5.969, 10.179, 3.178], [9.945, 8.001, 1.551], [9.114, 2.607, 4.469], [8.235, 10.225, 4.513], [2.476, 8.369, 6.586], [8.188, 1.918, 9.892], [9.797, 2.549, 6.864], [7.589, 6.767, 0.251], [1.457, 4.681, 8.614], [6.622, 2.49, 3.411], [6.729, 0.088, 8.901], [2.491, 0.269, 1.874], [6.763, 7.881, 7.836], [0.192, 5.87, 0.331], [7.007, 5.114, 3.661], [8.144, 9.718, 0.718], [1.55, 6.14, 2.576], [5.38, 8.471, 10.105], [4.187, 1.791, 2.754], [9.731, 6.316, 7.898], [0.605, 1.468, 0.34], [1.723, 1.373, 7.756], [9.172, 4.158, 9.225], [9.736, 4.801, 5.681], [1.983, 9.219, 9.058], [6.164, 1.263, 1.034], [3.464, 2.406, 0.293]], "Si": [[9.522, 6.36, 6.292], [7.303, 0.655, 0.048], [6.369, 3.789, 4.368], [6.538, 7.346, 6.3], [3.956, 2.773, 5.801], [9.422, 1.006, 4.247], [8.814, 3.411, 5.895], [5.899, 8.994, 8.665], [1.001, 1.874, 6.456], [5.755, 1.401, 2.582], [5.875, 4.515, 7.091], [4.979, 9.975, 6.173], [4.266, 7.268, 0.015], [8.461, 3.396, 0.19], [0.136, 6.459, 1.829], [2.926, 1.883, 1.665], [6.986, 9.244, 4.012], [0.272, 2.154, 1.742], [7.946, 6.439, 3.81], [1.991, 7.412, 5.381], [6.621, 5.543, 10.061], [0.069, 5.275, 9.068], [3.048, 8.586, 8.082], [4.302, 5.647, 4.909]], "Y": [[0.974, 9.654, 0.538], [2.784, 3.033, 8.688], [2.528, 0.555, 4.087], [1.296, 4.374, 4.142]]}}, "run_times": ["a learned potential's quench at 7 K/ps in LAMMPS, 4 melts to a run, 4 runs (398 to 400 atoms): 3,445 to 3,660 s each on 4 vCPUs (AMD EPYC).", "a learned potential's quench of 6 small cells in LAMMPS (81 atoms): 217 s on 4 vCPUs (AMD EPYC).", "r²SCAN relaxation, 6 runs (79 to 81 atoms): 29 to 71 s each on 16 vCPUs (AMD EPYC, Intel Xeon).", "r²SCAN single point, 6 runs (79 to 81 atoms): 8 to 22 s each on 16 vCPUs (Intel Xeon).", "HSE06 single point, 6 runs (79 to 81 atoms): 18 to 35 s each on 16 vCPUs (Intel Xeon)."]}